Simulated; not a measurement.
{"formula": "BaW2O4(PO4)2", "space_group": "P2_1/c", "property": "elastic stiffness", "method": {"name": "r²SCAN, from the stresses under strains of about 1% with the atoms relaxed, at 0 K", "program": "dft", "known_error": "In our tests of r²SCAN on semiconductors and insulators without moments, the bulk modulus was typically 6% from the measured one (167 crystals), and the shear modulus 4%, mostly too high (57)."}, "notes": ["The constants are the independent ones, in Voigt's notation, with x along a and y in the plane of a and b.", "The first three moduli are a polycrystal's, as Hill's means of Reuss's and Voigt's bounds, and they give the sound speeds and the Debye temperature. The hydrostatic bulk modulus is a single crystal's, in the limit of zero pressure. The minimum conductivity is Cahill's estimate of what vibrations alone would carry in the same solid fully disordered, at high temperature, and isn't the crystal's.", "An elastically stable crystal can still have unstable vibrations.", "The values leave out spin–orbit coupling.", "The remaining notes are on the crystal's structure and ground state.", "In a wide-gap oxide of Ti, V, Nb, Ta, Mo or W, the gap in r²SCAN is typically 0 to 15% below the measured edge of absorption, by our tests."], "structure": {"cell": {"a": 6.377, "b": 7.195, "c": 10.09, "beta": 94.71}, "sites": [["Ba", "2a", 0, 0, 0], ["W", "4e", 0.2678, 0.0298, 0.6739], ["P", "4e", 0.2384, 0.058, 0.3459], ["O", "4e", 0.0458, 0.5722, 0.8197], ["O", "4e", 0.2242, 0.1635, 0.4762], ["O", "4e", 0.2295, 0.686, 0.1006], ["O", "4e", 0.2471, 0.183, 0.2237], ["O", "4e", 0.3083, 0.5279, 0.3398], ["O", "4e", 0.4365, 0.567, 0.855]], "relaxed_in": "r²SCAN", "starting_structure": "a guess, made by putting other elements into another crystal's structure, and relaxing or resizing it with learned potentials"}, "values": {"bulk_modulus_GPa": 67.3, "shear_modulus_GPa": 41.9, "young_modulus_GPa": 104, "poisson_ratio": 0.24, "elastically_stable": true, "elastic_constants_GPa": {"C11": 255, "C12": 27.3, "C13": 34.1, "C22": 89.3, "C23": 41.6, "C33": 105, "C44": 37.3, "C55": 50.0, "C66": 34.6, "C15": -12.1, "C25": 6.3, "C35": -25.3, "C46": 0.3}, "density_g_per_cm3": 5.46, "hydrostatic_bulk_modulus_GPa": 61.7, "bulk_modulus_bounds_GPa": [61.7, 72.8], "shear_modulus_bounds_GPa": [36.3, 47.5], "universal_anisotropy_index": 1.7, "bulk_over_shear_modulus": 1.61, "young_moduli_along_x_y_z_GPa": [240, 65.8, 68.6], "linear_compressibilities_along_x_y_z_per_TPa": [2.41, 7.14, 6.66], "longitudinal_sound_speed_km_per_s": 4.75, "transverse_sound_speed_km_per_s": 2.77, "mean_sound_speed_km_per_s": 3.07, "debye_temperature_K": 383, "minimum_lattice_thermal_conductivity_W_per_m_K": 1.0}, "ground_state": {"method": "r²SCAN", "program": "dft", "energy_above_hull_meV_per_atom": 0, "magnetic_order": "none"}, "run_times": {"this_property": ["r²SCAN relaxation in a fixed cell for the elastic constants, 9 runs (34 atoms, 40 k-points): from 11 s (3 steps) to 59 s (6 steps) on 16 vCPUs, summing to 5.0 min."]}}